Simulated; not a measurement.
{"formula": "W2Ru3Os3", "space_group": "Pm", "property": "Bader charges", "method": {"name": "r²SCAN, with Bader's analysis of the density", "program": "our DFT code", "known_error": "In our tests on over 100 crystals, our DFT code's and VASP's mean charges of an element differed by 0.01 e in the median, and by about 0.3 e at most, in perchlorates, where our DFT code's match a calculation with all the electrons."}, "notes": ["A Bader charge is not an oxidation state: in a salt it's usually smaller, and in an alloy it also counts how the atoms share the space.", "Our own script averages the atoms' charges, and gives any maximum of the density on a bond between two like atoms of a non-metal or metalloid to those atoms.", "Electrons between the atoms, as in an electride, count as an atom's unless the density has a maximum there.", "The values leave out spin–orbit coupling."], "values": {"mean_charges_e": {"W": 0.98, "Ru": -0.23, "Os": -0.43}, "mean_basin_volumes_Å3": {"W": 12.8, "Ru": 14.0, "Os": 15.5}}, "structure": {"cell": {"a": 5.482, "b": 4.365, "c": 5.493, "beta": 119.84}, "sites": [["W", "1a", 0, 0, 0], ["W", "1b", 0.3332, 0.5, 0.6684], ["Ru", "1a", 0.001, 0, 0.4972], ["Ru", "1a", 0.5044, 0, 1.0008], ["Ru", "1b", 0.8342, 0.5, 0.6676], ["Os", "1a", 0.5007, 0, 0.4996], ["Os", "1b", 0.3357, 0.5, 0.1723], ["Os", "1b", 0.8369, 0.5, 0.1716]], "relaxed_in": "r²SCAN", "starting_structure": "a guess, made by putting other elements into another crystal's structure, and relaxing or resizing it with learned potentials"}, "ground_state": {"method": "r²SCAN", "program": "our DFT code", "energy_above_hull_meV_per_atom": 0, "magnetic_order": "none"}, "run_times": {"this_property": ["Our DFT code, r²SCAN single point with Bader charges (8 atoms, 768 k-points): 41 s on 16 vCPUs (Intel Xeon)."]}}